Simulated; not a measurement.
{"material": "P2₁3 PtAl(100) on Pnma GeS(001)", "family": "metals on semiconductors and insulators", "design": {"substrate": "GeS", "film": "PtAl", "fit": 1}, "method": "One abrupt interface between two stoichiometric slabs in vacuum, at 0 K, with the film strained to the substrate. Indices are on the axes of each space group's standard setting. Each crystal was relaxed beforehand in r²SCAN+rVV10 in VASP. The learned potential PET-MAD ranked its faces and endings, and with D3 chose the arrangement, and but for magnetic metals and some other magnets set the film's thinning and inner displacements and each slab's far face, which DFT holds as they are. r²SCAN+rVV10 in our DFT code (PAW, 480 eV, dipole correction) relaxed up to 6 Å on each side of the interface, and the same atoms of each slab alone, for up to three pairs of endings. The values are those of the pair with the highest work of separation less the cost of its two cuts, which is the potential's less what the bare slabs gain in DFT. Band edges are those of the unstrained bulk crystals in HSE06, plus any spin–orbit shift from r²SCAN in VASP, lined up by the atoms' potentials in each slab's middle, and followed to the interface along any field there.", "check_against_measurements": {"summary": "The barriers were compared with published measurements on 249 pairs, whatever face was measured and with a pair's two barriers related by its measured gap, and were 0.45 eV off for electrons and 0.53 for holes (root mean square), with the largest misses on wide gaps. Their differences between two substrates under one metal beat predicting none, though for electrons only narrowly without the gaps of over 5 eV, but those between two metals on one substrate didn't: they were 0.44 eV off against 0.38, though 70% of those measured at 0.2 eV or more had the right sign. The works were compared with those of 62 pairs, mostly from liquid drops on ceramics or glass and then raised by 28% (the median by which the solid metals' calculated surface energies exceed their liquids' measured surface tensions), and were 0.76 J/m² too high on average, most of all on nitrides, SiC and diamond, and their differences were worse than predicting none (1.04 against 0.54 J/m²). The dipole is unchecked. Where two metals' barriers were calculated to differ by 0.65 eV or more, the measured difference was typically a third of that, so a ranking of metals is the calculation's, and may not hold in real contacts. The 25 electron barriers that were calculated at 0.6 eV or less, with 1.5 eV or more for holes, were 0.5 eV too low on average. About a fifth of the library was added after this comparison: most of its magnets, ordered alloys and semimetals, every crystal of over 24 atoms, and those with Pr, Nd or a noble gas. Eleven electron barriers with those metals, seven of them Cr's, were then 0.77 eV off, or 0.43 without Cr on BN, which was 2.2 eV too low. Three more were stopped unfinished.", "properties": {"electron barrier": {"bar": "missed, with an error in a change of substrate of 0.63 eV, against a bar of 0.40 and 1.31 for predicting no change", "least_change_taken_as_resolved": "0.65 eV"}, "hole barrier": {"bar": "missed, with an error in a change of substrate of 0.80 eV, against a bar of 0.40 and 1.71 for predicting no change", "least_change_taken_as_resolved": "0.8 eV"}}, "failed": {"a barrier's change between two metals on one substrate": "an error of 0.44 eV, against a bar of 0.40 and 0.38 for predicting no change", "work of separation": "an error in a change of 1.04 J/m², against a bar of 0.45 and 0.54 for predicting no change"}}, "known_limit": "Against measurements of liquid metals on crystals with a gap, this method's works of separation did worse than predicting no change. They are those of ideal, clean faces, and can be many times the measured ones, above all on diamond, SiC and nitrides.", "warnings": ["Nothing tests how far the two crystals would react in time, or whether this interface could be grown. Other faces, endings or oxygen contents can give very different values."], "caution": "Some of these results are doubtful; see the notes after them.", "substrate": {"formula": "GeS", "space_group": "Pnma", "lattice_lengths_A": [10.519, 3.602, 4.409], "face": "(001)", "cells_in_the_ending": 1, "outer_planes_before_relaxing": "Ge, S₂ at 1.6 Å, Ge at 2.2 Å", "on_the_relaxed_bare_face": "each element's outermost atom lies at a depth of 0.0 Å for Ge and 1.2 Å for S", "hse06_gap_eV": 1.69, "r2scan_rvv10_gap_without_spin_orbit_coupling_eV": 1.3, "spin_orbit_coupling_included": true, "bare_ionisation_energy_eV": 5.11, "bare_electron_affinity_eV": 3.42}, "film": {"formula": "PtAl", "space_group": "P2_13", "lattice_lengths_A": [4.869, 4.869, 4.869], "face": "(100)", "cells_in_the_ending": 1, "outer_planes_before_relaxing": "PtAl, PtAl at 0.9 Å, PtAl at 2.4 Å", "on_the_relaxed_bare_face": "each element's outermost atom lies at a depth of 0.0 Å for Al and 0.0 Å for Pt", "note": "The lattice lengths are the unstrained crystal's, and the bare levels the strained film's.", "bare_work_function_eV": 4.65}, "fit": "3 cells of PtAl(100) on 2 of GeS(001), with [011] along [010], in 75.8 Å² and 140 atoms; the film is strained by +4.6% and +1.8% in the plane and −2.6% along its normal", "values": {"electron_barrier_eV": 1.34, "hole_barrier_eV": 0.35, "work_of_separation_J_per_m2": 0.81, "shortest_distance_across_A": 2.32, "interface_dipole_eV": -0.11}, "standard_errors": {}, "definitions": {"electron_barrier_eV": "The substrate's conduction edge less the Fermi level.", "hole_barrier_eV": "The Fermi level less the substrate's valence edge.", "work_of_separation_J_per_m2": "The energy to part the interface into two relaxed slabs, with the film still strained.", "shortest_distance_across_A": "The shortest distance between an atom of the substrate and one of the film.", "interface_dipole_eV": "How far joining raises the film's levels against the substrate's, from where a common vacuum level puts them."}, "search": ["the learned potential PET-MAD, with D3's dispersion, relaxed 32 placings, and has a work of separation of 0.99 J/m² for this one", "GeS ends, before relaxing and in one cell of its face, in Ge, S₂ at 1.6 Å, Ge at 2.2 Å", "PtAl ends, before relaxing and in one cell of its face, in PtAl, PtAl at 0.9 Å, PtAl at 2.4 Å", "PtAl is chiral, and the search may have laid it in either hand"], "other_endings": [], "bonding": "shortest distance across 2.32 Å (Al–S, the film's atom first); contacts within 1.17 times their covalent radii and 0.7 Å of both atoms' shortest: Al–S 1.3 per nm² at 2.32 Å, Pt–S 1.3 per nm² at 2.37 Å, Pt–Ge 4.0 per nm² at 2.42–2.50 Å, Al–Ge 1.3 per nm² at 2.46 Å", "structure": {"cell_A": [[-7.204, 0.0, 0.0], [-3.602, -10.519, 0.0], [0.0, 0.0, 48.0]], "symbols": "Ge S S Ge Ge S S Ge Ge S S Ge Ge S S Ge Ge S S Ge Ge S S Ge Ge S S Ge Ge S S Ge Ge S S Ge Ge S S Ge Ge S S Ge Ge S S Ge Ge S S Ge Ge S S Ge Ge S S Ge Ge S S Ge Ge S S Ge Ge S S Ge Ge S S Ge Ge S S Ge Pt Al Al Pt Pt Al Al Pt Pt Al Al Pt Pt Al Al Pt Pt Al Al Pt Pt Al Al Pt Pt Al Al Pt Pt Al Al Pt Pt Al Al Pt Pt Al Al Pt Pt Al Al Pt Pt Al Al Pt Pt Al Al Pt Pt Al Al Pt Pt Al Al Pt", "substrate_atoms": 80, "positions_from_the_learned_potential_A": [[-4.5, -10.05, 6.88], [-6.3, -9.04, 8.15], [-4.5, -1.59, 8.16], [-6.31, -6.6, 8.63], [-6.3, -1.27, 9.76], [-4.5, -6.89, 10.21], [-6.3, -3.63, 10.34], [-4.5, -9.26, 10.94], [-4.5, -3.94, 11.93], [-6.3, -8.91, 12.53], [-4.5, -1.59, 12.64], [-6.3, -6.56, 13.19], [-6.3, -1.3, 14.23], [-4.5, -6.85, 14.78], [-6.3, -3.66, 14.84], [-4.5, -9.22, 15.39], [-4.5, -3.96, 16.44], [-6.3, -8.92, 16.99], [-4.5, -1.59, 17.05], [-6.3, -6.56, 17.6], [-6.3, -1.3, 18.64], [-4.5, -6.85, 19.19], [-6.3, -3.66, 19.25], [-4.5, -9.22, 19.8], [-4.5, -3.96, 20.85], [-6.3, -8.92, 21.4], [-4.5, -1.59, 21.46], [-6.3, -6.56, 22.01], [-6.3, -1.3, 23.05], [-4.5, -6.84, 23.62], [-6.33, -3.65, 23.63], [-4.42, -9.18, 24.3], [-4.57, -4.06, 25.23], [-6.25, -9.1, 25.81], [-4.61, -1.7, 26.02], [-6.07, -7.62, 27.73], [-6.43, -1.54, 27.6], [-4.37, -9.06, 28.67], [-6.49, -4.02, 27.94], [-4.59, -3.96, 29.25], [-8.1, -10.05, 6.88], [-9.9, -9.04, 8.15], [-0.9, -1.59, 8.16], [-2.7, -6.6, 8.63], [-2.7, -1.27, 9.76], [-8.11, -6.89, 10.21], [-2.7, -3.63, 10.34], [-8.1, -9.26, 10.94], [-8.1, -3.94, 11.93], [-9.9, -8.91, 12.53], [-0.9, -1.59, 12.64], [-2.7, -6.56, 13.19], [-2.7, -1.3, 14.23], [-8.1, -6.85, 14.78], [-2.7, -3.66, 14.84], [-8.1, -9.22, 15.39], [-8.1, -3.96, 16.44], [-9.91, -8.92, 16.99], [-0.9, -1.59, 17.05], [-2.7, -6.56, 17.6], [-2.7, -1.3, 18.64], [-8.1, -6.85, 19.19], [-2.7, -3.66, 19.25], [-8.1, -9.22, 19.8], [-8.1, -3.96, 20.85], [-9.91, -8.92, 21.4], [-0.9, -1.59, 21.46], [-2.7, -6.56, 22.01], [-2.7, -1.3, 23.05], [-8.09, -6.84, 23.61], [-2.75, -3.65, 23.68], [-8.11, -9.18, 24.29], [-8.13, -4.04, 25.22], [-9.84, -8.94, 25.88], [-0.93, -1.67, 25.91], [-9.79, -7.58, 28.0], [-2.74, -1.43, 27.52], [-7.86, -8.91, 28.71], [-2.75, -3.9, 27.77], [-8.37, -4.17, 29.48], [-1.78, -3.07, 41.08], [-2.9, -0.77, 41.12], [-7.22, -1.33, 40.49], [-4.79, -2.42, 40.39], [-7.22, -3.52, 38.81], [-2.57, -2.42, 38.85], [-1.84, -5.28, 38.03], [-0.7, -0.72, 38.01], [-1.81, -3.12, 36.52], [-2.92, -0.73, 36.51], [-7.21, -1.37, 35.66], [-4.72, -2.46, 35.65], [-7.25, -3.54, 34.16], [-2.52, -2.43, 34.11], [-1.83, -5.24, 33.31], [-0.71, -0.7, 33.29], [-1.69, -3.0, 31.62], [-2.9, -0.7, 31.68], [-7.05, -1.34, 30.92], [-4.77, -2.38, 31.06], [-8.99, -10.09, 41.08], [-2.9, -7.78, 41.12], [-7.22, -8.34, 40.49], [-4.79, -9.43, 40.39], [-3.62, -0.01, 38.81], [-9.78, -9.44, 38.85], [-5.45, -1.78, 38.03], [-7.9, -7.73, 38.01], [-9.01, -10.14, 36.52], [-2.92, -7.74, 36.51], [-7.2, -8.38, 35.65], [-4.73, -9.45, 35.65], [-3.61, -0.02, 34.2], [-9.73, -9.45, 34.17], [-5.47, -1.75, 33.37], [-7.93, -7.75, 33.27], [-8.95, -10.16, 31.86], [-2.92, -7.85, 31.78], [-7.15, -8.5, 30.88], [-4.67, -9.57, 30.95], [-5.38, -6.58, 41.08], [-6.5, -4.28, 41.12], [-3.62, -4.84, 40.49], [-8.39, -5.93, 40.39], [-3.62, -7.02, 38.81], [-6.17, -5.93, 38.85], [-5.45, -8.79, 38.03], [-4.3, -4.22, 38.01], [-5.41, -6.63, 36.52], [-6.52, -4.23, 36.51], [-3.58, -4.89, 35.67], [-8.33, -5.96, 35.64], [-3.64, -7.05, 34.16], [-6.12, -5.96, 34.15], [-5.45, -8.82, 33.28], [-4.22, -4.23, 33.28], [-5.52, -6.71, 31.81], [-6.46, -4.25, 31.83], [-3.59, -5.29, 31.08], [-8.35, -6.07, 31.02]], "relaxed_positions_A": [[-4.5, -10.05, 6.88], [-6.3, -9.04, 8.15], [-4.5, -1.59, 8.16], [-6.31, -6.6, 8.63], [-6.3, -1.27, 9.76], [-4.5, -6.89, 10.21], [-6.3, -3.63, 10.34], [-4.5, -9.26, 10.94], [-4.5, -3.94, 11.93], [-6.3, -8.91, 12.53], [-4.5, -1.59, 12.64], [-6.3, -6.56, 13.19], [-6.3, -1.3, 14.23], [-4.5, -6.85, 14.78], [-6.3, -3.66, 14.84], [-4.5, -9.22, 15.39], [-4.5, -3.96, 16.44], [-6.3, -8.92, 16.99], [-4.5, -1.59, 17.05], [-6.3, -6.56, 17.6], [-6.3, -1.3, 18.64], [-4.5, -6.85, 19.19], [-6.3, -3.66, 19.25], [-4.5, -9.22, 19.8], [-4.5, -3.96, 20.85], [-6.3, -8.92, 21.4], [-4.5, -1.59, 21.46], [-6.3, -6.56, 22.01], [-6.3, -1.3, 23.05], [-4.5, -6.85, 23.62], [-6.33, -3.67, 23.63], [-4.41, -9.19, 24.27], [-4.56, -4.06, 25.21], [-6.24, -9.13, 25.79], [-4.59, -1.69, 25.97], [-6.05, -7.63, 27.66], [-6.4, -1.57, 27.56], [-4.36, -9.1, 28.62], [-6.5, -4.06, 27.9], [-4.6, -3.99, 29.25], [-8.1, -10.05, 6.88], [-9.9, -9.04, 8.15], [-0.9, -1.59, 8.16], [-2.7, -6.6, 8.63], [-2.7, -1.27, 9.76], [-8.11, -6.89, 10.21], [-2.7, -3.63, 10.34], [-8.1, -9.26, 10.94], [-8.1, -3.94, 11.93], [-9.9, -8.91, 12.53], [-0.9, -1.59, 12.64], [-2.7, -6.56, 13.19], [-2.7, -1.3, 14.23], [-8.1, -6.85, 14.78], [-2.7, -3.66, 14.84], [-8.1, -9.22, 15.39], [-8.1, -3.96, 16.44], [-9.91, -8.92, 16.99], [-0.9, -1.59, 17.05], [-2.7, -6.56, 17.6], [-2.7, -1.3, 18.64], [-8.1, -6.85, 19.19], [-2.7, -3.66, 19.25], [-8.1, -9.22, 19.8], [-8.1, -3.96, 20.85], [-9.91, -8.92, 21.4], [-0.9, -1.59, 21.46], [-2.7, -6.56, 22.01], [-2.7, -1.3, 23.05], [-8.09, -6.84, 23.61], [-2.75, -3.66, 23.66], [-8.09, -9.16, 24.25], [-8.14, -4.03, 25.21], [-9.83, -8.97, 25.88], [-0.91, -1.67, 25.88], [-9.79, -7.59, 27.92], [-2.72, -1.4, 27.49], [-7.85, -8.88, 28.69], [-2.75, -3.88, 27.77], [-8.36, -4.16, 29.46], [-1.78, -3.06, 41.05], [-2.89, -0.76, 41.1], [-7.22, -1.32, 40.46], [-4.79, -2.41, 40.37], [-7.22, -3.5, 38.78], [-2.57, -2.41, 38.82], [-1.84, -5.27, 38.0], [-0.69, -0.7, 37.98], [-1.81, -3.11, 36.49], [-2.92, -0.71, 36.49], [-7.2, -1.36, 35.63], [-4.72, -2.46, 35.63], [-7.26, -3.55, 34.11], [-2.51, -2.44, 34.07], [-1.83, -5.26, 33.27], [-0.73, -0.69, 33.28], [-1.73, -2.97, 31.58], [-2.94, -0.68, 31.67], [-7.1, -1.32, 30.9], [-4.81, -2.32, 30.98], [-8.99, -10.07, 41.05], [-2.89, -7.77, 41.1], [-7.22, -8.33, 40.46], [-4.79, -9.42, 40.37], [-3.61, 0.0, 38.78], [-9.78, -9.42, 38.82], [-5.45, -1.76, 38.0], [-7.9, -7.71, 37.98], [-9.01, -10.12, 36.49], [-2.92, -7.73, 36.49], [-7.19, -8.37, 35.64], [-4.74, -9.45, 35.64], [-3.61, -0.02, 34.17], [-9.74, -9.45, 34.16], [-5.47, -1.77, 33.34], [-7.95, -7.73, 33.28], [-8.97, -10.15, 31.87], [-2.94, -7.86, 31.76], [-7.17, -8.48, 30.88], [-4.68, -9.54, 30.92], [-5.38, -6.57, 41.05], [-6.5, -4.26, 41.1], [-3.61, -4.82, 40.46], [-8.39, -5.91, 40.37], [-3.61, -7.01, 38.78], [-6.17, -5.92, 38.82], [-5.45, -8.78, 38.0], [-4.3, -4.21, 37.98], [-5.41, -6.61, 36.49], [-6.52, -4.22, 36.49], [-3.58, -4.87, 35.64], [-8.35, -5.94, 35.63], [-3.66, -7.05, 34.13], [-6.13, -5.94, 34.13], [-5.46, -8.82, 33.26], [-4.23, -4.23, 33.25], [-5.53, -6.68, 31.81], [-6.48, -4.21, 31.77], [-3.57, -5.34, 31.02], [-8.31, -6.06, 30.98]], "largest_force_eV_per_A": 0.049}, "notes_on_the_results": {"warnings": ["The joined cell has rearranged, moving an atom of S in GeS by 2.3 Å, and another search could end elsewhere."]}, "run_times": ["structure search with the learned potential PET-MAD and D3 (140 atoms): 291 s on 16 vCPUs (AMD EPYC).", "r²SCAN+rVV10 potentials and edges of a bulk crystal in our DFT code (8 atoms): 6 s on 16 vCPUs (Intel Xeon).", "HSE06 band edges of a bulk crystal in our DFT code (8 atoms): 6 s on 16 vCPUs (AMD EPYC).", "r²SCAN+rVV10 relaxation of a slab in our DFT code, 3 runs (60 to 140 atoms): 77 to 679 s each on 16 vCPUs (AMD EPYC, Intel Xeon).", "r²SCAN+rVV10 single point of a slab in our DFT code (140 atoms): 310 s on 60 vCPUs (Intel Xeon).", "r²SCAN+rVV10 single point of a slab in our DFT code, 2 runs (60 to 80 atoms): 143 to 176 s each on 16 vCPUs (Intel Xeon)."]}